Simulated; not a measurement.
{"property": "segregation of a dopant, solute or vacancy to a planar fault", "host": "Al", "host_structure": "fcc", "fault": "top of the slip by 1/6[1 1 -2] on (1 1 1)", "guest": "Sn on a site of Al", "series": ["Guests on sites of Al at the top of the slip by 1/6[1 1 -2] on (1 1 1) in fcc Al"], "definition": "A segregation energy is that of the cell with the guest at a site, less that with it at the reference, 10.4 Å from the fault's middle. A negative one means that the fault binds the guest. The crystal has slipped by 0.62 of the vector, where its energy is highest, so a negative one lowers the barrier to slip.", "method": "r²SCAN, with plane waves and PAW, in a fixed periodic cell of 120 sites, in which the faults lie 23 Å apart and the guest 9.8 Å from its images. The learned potential PET-MAD, which knows no charge, relaxed 15 starts, with the guest or its neighbours pushed off each site. r²SCAN relaxed every atom, from each ideal site, keeping each start's symmetry, with each atomic plane's centre held sideways. The plane waves faded out smoothly about a cutoff of 300 eV, with Gaussian smearing of 0.2 eV, and energies are taken to zero width. It was relaxed on 4×4×2 k-points, and its energy is on 10×10×3. The DFT code's search for lower electronic states ran on each final structure, on the coarser mesh, and included magnetic ones. PBEsol and RPBE repeated the main sites as single points on r²SCAN's structures, at 300 and 300 eV. The structures were scaled by 1.005 for PBEsol and 1.018 for RPBE, which brings the pure host to that functional's own volume. There is no spin–orbit coupling, and no vibration or temperature. Neighbours are listed out to 3.45 Å, or to 1.22 times the nearest one's distance if that is more.", "known_errors": "These segregation energies haven't been checked against measurements. Wider or longer cells, or denser k-meshes, moved the energies of ten substitutional solutes in nonmagnetic elemental metals by 0.005 eV (5%) on average, and at most by 0.02. Larger cells weren't tried in compounds. A search with three times the starts and no symmetry changed one of 13 cases drawn at random, none of them an interstitial, by over 0.01 eV. That was Ni in TiN, by 0.06, which can leave its site in several directions. A metal's expansion is an estimate, corrected by the finer mesh's stress and a guessed stiffness, and can differ by 0.05 Å from its relaxed structure's.", "segregation_energy_on_the_site_nearest_the_fault's_middle_eV": {"r2SCAN": -0.144, "PBEsol": -0.14, "RPBE": -0.144}, "agreement": "The methods agree on the sign. They span 0.004, or 3% of their mean size.", "sites": [{"height_ang": -1.19, "segregation_energy_eV": {"r2SCAN": -0.144, "PBEsol": -0.14, "RPBE": -0.144}, "r2SCAN": {"without_the_guest": {"neighbours_ang": "2 Al at 2.783, 6 Al at 2.825, 3 Al at 2.832, 1 Al at 3.283"}, "neighbours_ang": "2 Al at 2.873, 2 Al at 2.890, 2 Al at 2.900, 2 Al at 2.909, 2 Al at 2.932, 1 Al at 2.939, 1 Al at 3.301", "move_off_the_site_ang": 0.02, "segregation_on_the_coarser_mesh_eV": -0.131}}, {"height_ang": -3.51, "segregation_energy_eV": {"r2SCAN": -0.011, "PBEsol": -0.013, "RPBE": -0.015}, "r2SCAN": {"without_the_guest": {"neighbours_ang": "9 Al at 2.824, 3 Al at 2.832"}, "neighbours_ang": "6 Al at 2.897, 3 Al at 2.914, 3 Al at 2.932", "move_off_the_site_ang": 0.01, "segregation_on_the_coarser_mesh_eV": -0.004}}, {"height_ang": -5.82, "segregation_energy_eV": {"r2SCAN": -0.013}, "r2SCAN": {"without_the_guest": {"neighbours_ang": "12 Al at 2.825"}, "neighbours_ang": "6 Al at 2.898, 6 Al at 2.918", "move_off_the_site_ang": 0.0, "segregation_on_the_coarser_mesh_eV": -0.01}}, {"height_ang": -8.12, "segregation_energy_eV": {"r2SCAN": 0.0}, "r2SCAN": {"without_the_guest": {"neighbours_ang": "12 Al at 2.826"}, "neighbours_ang": "6 Al at 2.899, 6 Al at 2.916", "move_off_the_site_ang": 0.0, "segregation_on_the_coarser_mesh_eV": 0.0}}, {"height_ang": -10.43, "role": "the reference", "stands_at_eV": 0.0, "r2SCAN": {"without_the_guest": {"neighbours_ang": "12 Al at 2.826"}, "neighbours_ang": "6 Al at 2.899, 5 Al at 2.915, 1 Al at 2.918", "move_off_the_site_ang": 0.0}}], "change_in_the_fault's_energy_for_each_percent_of_those_sites_mJ_per_m2": {"about": "It's an estimate for dilute guests spread at random, with no segregation. One part sums the energies on the 6 atomic planes of Al nearest the fault, and is uncertain by about 0.7, from the reference alone. The other is from the fault's own stress, as each per cent changes the lattice by +0.226%, taken as alike along all axes.", "r2SCAN": -7.9, "its_parts": {"from_the_sites": -7.8, "from_the_lattice": -0.1}}, "relaxation_volume_at_the_reference_from_the_cell's_pressure_r2SCAN_ang3": 10.8, "clean_fault_r2SCAN": {"energy_mJ_per_m2": 218, "expansion_along_the_normal_ang": 0.09, "volume_for_each_site_ang3": 16.02}, "perfect_crystal_r2SCAN": {"space_group": "Fm-3m (225)", "unstrained_cell_to_which_the_indices_refer": {"a_ang": 3.995, "b_ang": 3.995, "c_ang": 3.995, "alpha": 90.0, "beta": 90.0, "gamma": 90.0}, "bulk_modulus_at_fixed_shape_and_sites_GPa": 92}, "structures_r2SCAN": {"about": "The atoms are those nearest the guest, in Å from it, with z along the fault's normal.", "cell_ang": [[8.475, -4.893, 0.0], [0.0, 9.786, 0.0], [-0.537, 1.321, 23.177]], "at_a_height_of_-1.19_ang": ["Sn 0.000 0.000 0.000", "Al -0.561 1.351 2.473", "Al 0.890 -1.161 2.473", "Al 1.443 -2.504 -0.009", "Al -1.446 2.502 -0.009", "Al 1.449 2.512 -0.033", "Al 2.900 -0.001 -0.033", "Al -1.472 -2.509 -0.023", "Al -2.909 -0.019 -0.023", "Al -0.007 1.670 -2.410", "Al 1.443 -0.840 -2.409", "Al -1.456 -0.840 -2.411", "Al -1.969 -1.136 2.394", "Al 2.281 1.317 2.376", "Al -0.006 -3.250 -2.341", "Al -2.817 1.620 -2.341", "Al 2.808 1.621 -2.353", "Al -0.536 -3.567 2.373", "Al -3.357 1.319 2.373", "Al 3.694 -1.132 2.376", "Al 0.866 3.765 2.376", "Al -0.547 -0.316 4.720", "Al 4.226 2.440 -0.028", "Al 2.294 -3.585 2.390", "Al -1.959 3.779 2.390", "Al -0.008 4.893 -0.022", "Al 4.233 -2.453 -0.022", "Al -1.415 4.088 -2.354", "Al 2.833 -3.269 -2.354", "Al 4.246 -0.831 -2.359"], "at_the_reference": ["Sn 0.000 0.000 0.000", "Al 1.449 2.510 -0.002", "Al 2.898 0.000 -0.002", "Al -1.450 -2.511 -0.001", "Al 1.449 -2.511 -0.001", "Al -2.899 -0.001 -0.001", "Al -1.450 2.510 -0.002", "Al 1.453 0.839 2.382", "Al -0.001 -1.678 2.382", "Al -1.454 0.838 2.382", "Al 1.452 -0.838 -2.388", "Al 0.000 1.676 -2.388", "Al -1.453 -0.839 -2.387", "Al 2.814 -1.625 2.310", "Al -0.001 3.249 2.310", "Al -2.815 -1.625 2.310", "Al 2.813 1.624 -2.316", "Al -0.001 -3.250 -2.316", "Al -2.815 1.624 -2.316", "Al 4.237 2.446 -0.001", "Al -0.001 4.892 -0.001", "Al 4.237 -2.447 -0.001", "Al 2.839 3.268 2.319", "Al 1.410 -4.094 2.320", "Al -2.840 3.268 2.319", "Al -4.251 0.825 2.319", "Al 4.250 -0.825 -2.326", "Al -2.840 -3.269 -2.326", "Al -1.411 4.093 -2.326", "Al 2.839 -3.269 -2.326"]}, "run_times": ["r²SCAN relaxation of the perfect crystal, in the DFT code (1 atoms): 9 s on 8 vCPUs (AMD EPYC).", "r²SCAN single points of the perfect crystal, in the DFT code (10 atoms): 59 s on 8 vCPUs (AMD EPYC).", "r²SCAN relaxations and single points along a slip, in the DFT code, 2 runs (10 atoms): 62 to 598 s each on 16 vCPUs (AMD EPYC).", "a search of a guest's sites and forms on the learned potential PET-MAD (120 atoms): 46 s on 16 vCPUs (AMD EPYC).", "r²SCAN runs of the wide cell without a guest, in the DFT code, 2 runs (120 atoms): 125 to 200 s each on 16 vCPUs (AMD EPYC, AMD EPYC 9755).", "r²SCAN relaxation and single point of a guest at one site, in the DFT code, 5 runs (120 atoms): 444 to 1,513 s each on 16 vCPUs (AMD EPYC, AMD EPYC 9755, Intel Xeon, Intel Xeon 6975P-C).", "PBEsol search for the perfect crystal's volume, in the DFT code (1 atoms): 4 s on 8 vCPUs (AMD EPYC).", "PBEsol single points on r²SCAN's structures, in the DFT code, 3 runs (120 atoms): 302 to 385 s each on 16 vCPUs (AMD EPYC, Intel Xeon).", "RPBE search for the perfect crystal's volume, in the DFT code (1 atoms): 5 s on 8 vCPUs (AMD EPYC).", "RPBE single points on r²SCAN's structures, in the DFT code, 3 runs (120 atoms): 271 to 716 s each on 16 vCPUs (Intel Xeon, Intel Xeon Platinum 8259CL)."]}